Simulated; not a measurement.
{"formula": "La3MgAg4", "space_group": "P4/mmm", "property": "orbital make-up of the electronic states", "method": {"name": "r²SCAN, with Löwdin's projections of the states", "program": "our DFT code", "known_error": "In our tests on 61 crystals, our DFT code and VASP agreed within 0.05 eV on a centre and 1 point on a share nine times in ten, but another choice of orbitals often changes a share by 10 to 60% of itself, and typically moves a centre by 0.1 eV, or by 0.3 for an early metal's d and 0.7 for a metal's p."}, "notes": ["Our DFT code projects the states on free atoms' orbitals, made orthogonal by Löwdin's method, and our own script averages over energy, so counts and shares are approximate.", "A shell's centre is the mean energy of the middle 80% of its filled states, over all its element's atoms, and its marks are the means around their 10% and 90% points. Its count includes its share of the bonds, so a formally empty shell has one too.", "Energies are from the Fermi level, and states are counted down to −12 eV, or −17 for La 5d. A shell may have gaps between its marks, so its centre is a mean and needn't be a level. Weight in a distant band can pull a mark far out, and the centre too.", "Densities of states are of both spins, and are converged to about 5%, except beside narrow peaks and in dips. Those at the Fermi level are averaged over about 0.1 eV, so beside a steep edge they take in its tail.", "The rest of the states lies in shells that aren't named, such as most elements' outer s, or in no orbital, as between the atoms. Most metals' empty p shells aren't projected on, so their neighbours' counts and shares take in part of that weight.", "The d shell of La is wide enough to take in part of the neighbours' states, so its weight in the filled states and at the Fermi level can be too high.", "The f shell of La is empty in the free atom, so its count is mixed in from other states, and its weight in the filled states and at the Fermi level depends much on the projection."], "values": {"filled_shells": {"La 5d": {"electrons_per_atom": 2.5, "centre_eV": -1.8, "lower_mark_eV": -5.2, "upper_mark_eV": -0.2}, "La 4f": {"electrons_per_atom": 0.1, "centre_eV": -1.75, "lower_mark_eV": -5.2, "upper_mark_eV": -0.1}, "Ag 4d": {"electrons_per_atom": 9.7, "centre_eV": -5.1, "lower_mark_eV": -5.4, "upper_mark_eV": -4.7}}, "states_at_the_fermi_level_per_eV_per_atom": 0.91, "mean_states_per_eV_per_atom_in_ranges_from_the_fermi_level": {"−1.5 to 0 eV": 0.53, "−0.3 to 0 eV": 0.8, "0 to 0.3 eV": 0.96, "0 to 1.5 eV": 0.93}, "shares_at_the_fermi_level_percent": {"La 5d": 63, "La 4f": 7, "Ag 4d": 4, "the rest": 27}, "states_at_the_fermi_level_per_eV_per_atom_of_its_element": {"La 5d": 1.53, "La 4f": 0.16, "Ag 4d": 0.068}}, "structure": {"cell": {"a": 5.221, "c": 7.497}, "sites": [["Mg", "1a", 0, 0, 0], ["La", "1b", 0, 0, 0.5], ["La", "1c", 0.5, 0.5, 0], ["La", "1d", 0.5, 0.5, 0.5], ["Ag", "4i", 0, 0.5, 0.2324]], "relaxed_in": "r²SCAN", "starting_structure": "a guess, made by putting other elements into a known structure and scaling its cell"}, "ground_state": {"method": "r²SCAN", "program": "our DFT code", "energy_above_hull_meV_per_atom": 59, "magnetic_order": "none"}, "notes_on_the_results": {"notes": ["Within 1.5 eV of the Fermi level the density of states, per eV and atom and averaged over about 0.1 eV, is highest (1.85) at the upper end of that range. Within 1.5 eV of the Fermi level it is lowest (0.22) at −1.40 eV."]}, "run_times": {"this_property": ["Our DFT code, r²SCAN single point with density of states, 2 runs (8 atoms, 1,521-point k-mesh for the density of states, spin-polarised): 50 s (245 k-points) and 62 s (700 k-points) on 16 vCPUs (AMD EPYC)."]}}